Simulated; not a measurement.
{"formula": "Zr9Nb4O3", "space_group": "P6_3/mmc", "property": "Bader charges", "method": {"name": "r²SCAN, with Bader's analysis of the density", "program": "our DFT code", "known_error": "In our tests on over 100 crystals, our DFT code's and VASP's mean charges of an element differed by 0.01 e in the median, and by about 0.3 e at most, in perchlorates, where our DFT code's match a calculation with all the electrons."}, "notes": ["Sites are numbered by element in the order of the structure's list, and are given only where an element's atoms differ by 0.05 e or more.", "A Bader charge is not an oxidation state: in a salt it's usually smaller, and in an alloy it also counts how the atoms share the space.", "Our own script averages the atoms' charges, and gives any maximum of the density on a bond between two like atoms of a non-metal or metalloid to those atoms.", "Electrons between the atoms, as in an electride, count as an atom's unless the density has a maximum there."], "structure": {"cell": {"a": 8.78, "c": 8.6}, "sites": [["Zr", "6h", 0.4535, 0.907, 0.25], ["Zr", "12k", 0.2085, 0.417, 0.5618], ["Nb", "2a", 0, 0, 0], ["Nb", "6h", 0.1107, 0.2214, 0.25], ["O", "6g", 0.5, 0, 0]], "relaxed_in": "r²SCAN", "starting_structure": "a guess, made by putting other elements into another crystal's structure, and relaxing or resizing it with learned potentials"}, "values": {"mean_charges_e": {"Zr": 0.85, "Nb": -0.79, "O": -1.49}, "charges_of_unlike_sites_e": {"Zr1": 0.63, "Zr2": 0.96, "Nb1": -0.46, "Nb2": -0.9}, "mean_basin_volumes_Å3": {"Zr": 18.5, "Nb": 22.0, "O": 10.9}}, "ground_state": {"method": "r²SCAN", "program": "our DFT code", "energy_above_hull_meV_per_atom": 0, "magnetic_order": "none"}, "run_times": {"this_property": ["Our DFT code, r²SCAN single point with Bader charges (32 atoms, 6×6×6 k-mesh): 38 s on 16 vCPUs (Intel Xeon)."]}}